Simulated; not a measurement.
{"reaction": "Ta(CH3)3Cl2 + PH3 → Ta(CH3)3(PH2)Cl + HCl", "what": "Protolysis in the gas: the PH2 of PH3 takes the place of Cl on Ta, and that leaves with its H.", "about": "One reaction of two uncharged molecules in the gas. The first is a precursor for atomic layer or chemical vapour deposition, a fragment of one or the product of its earlier exchanges, and the other a co-reactant, etchant, by-product or radical that it may meet. Such reactions run where doses overlap, and are only analogues of those on a surface. The reaction was listed by rule, so the same pair may react faster in another way, and its molecules may never have been made. Each is taken as a monomer, though some, such as BH3 and many of Al's, dimerise. Formulas show which atoms are joined, and no multiple bonds.", "method": {"program": "PySCF 2.15.1, in Gaussian basis sets with density fitting. Elements beyond Kr have scalar-relativistic core potentials, and lighter ones no relativity.", "search": "The learned potential OrbMol-v2 searched each molecule's shapes, conformers and spins. It sought the path from random guesses with the bonds half made, and by drawing the free molecules together, and followed each saddle down on both sides. Isomers of one complex are taken to interconvert freely.", "structures": "The lowest few forms of each molecule and the lowest path's saddles were relaxed in ωB97X-D3(BJ), in def2-TZVP with def2-SVP on C and H. So were that path's intermediates, and the reactants' complex and the deepest one where the potential binds them by over 34 kJ/mol, in one whole spin. That functional also gave the harmonic vibrations (by finite differences), the dipoles, the Mayer bond orders and the Hirshfeld charges, whose free atoms are spherical, spin-restricted Hartree–Fock ones.", "energies": "Single points on those structures in def2-TZVPD, with no counterpoise correction. ωB97M-V is the main method, and each molecule has the spin that is lowest in it. Open shells are unrestricted, and so is a singlet saddle, pair's complex or molecule with a partly filled d shell, where ωB97X-D3(BJ) finds that lower. Those states were tested for stability only in that functional, from which the others start. The d⁰ molecules of Cr, Ru and Os were tested too, unless a doubt says otherwise, but are taken as open shells only where all four functionals prefer that by 8 kJ/mol or more, since exact exchange favours it. Other singlet molecules are restricted and untested. r²SCAN has no exact exchange, and usually puts barriers too low. Spin–orbit coupling is left out, but for the levels of free O, OH and halogen atoms, which are from separate first-order PBE0 runs in our DFT code.", "CCSD(T)": "On restricted Hartree–Fock orbitals with a frozen core, in def2-TZVPP, plus MP2's change on going to def2-QZVPP. It isn't extrapolated to a complete basis. Transition metals' outer s and p shells, and the d shells of Ga to Br and In to I, are correlated in these valence bases with no counterpoise correction, which overbinds their saddles and complexes (by up to 26 kJ/mol, or 39%, in a few tests in MP2).", "thermal_terms": "Ideal gases at 1 bar, of rigid rotors with unscaled harmonic vibrations, each in one conformer. The entropy of modes under about 100 cm⁻¹ is damped by Grimme's formula. All the methods share these terms.", "rates": "Transition-state theory from the free reactants over each saddle, with Eckart's tunnelling. That is in series with their meeting, as hard spheres 5 Å across, and with the products' parting, by detailed balance with such a meeting (or for a single product, with its falling apart at kT/h). They're forward rates, in the limit of high pressure, with any complex in a steady state. An error of 10 kJ/mol changes one eightfold at 300 °C. The shared entropies' error can be tenfold too, and isn't in the spread."}, "known_errors": ["Against measurements on small molecules, ωB97M-V missed three of our five marks. Its reaction enthalpies are off by 7 kJ/mol on average (8%) in 27 cases with no transition metal, which passed, and by 20 (24%) in 14 with one, which missed. Its 16 rates of abstraction are off threefold on average, which passed. Its 12 other rates are off twentyfold, and their changes between like cases by 106%, which missed. The worst are its only two of transition metals: Ti(NMe2)4 with NH3 is ten million times too slow, for no known reason, and Fe(CO)4 with H2, which changes spin, 20,000 times too fast. Its 20 activation energies are off by 7 kJ/mol (42%), which missed. In that order CCSD(T), which lacks that Ti case, is off by 6%, 16%, elevenfold, eightfold and 21%. Four more cases have no calculated rate. Nearly all the rates are of silanes and germanes, and none is of Mo, W, Ru, Rh or Ir, nor of an exchange between centres, a silylation, an addition to an oxo or a transfer of O.", "In 47 random cases with a rate, most of them small, a separate search from other random starts gave one over ten times higher in 1 (2%), by 300,000 times, and over ten times lower in 2.", "DFT refines only the potential's lowest saddle for a stage, unless that fails. "], "molecules": {"Ta(CH3)3Cl2": {"spin": "singlet", "reacting_bonds": ["Ta–Cl 2.33 Å, order 1.11"], "charges_e": ["Ta +0.68"], "dipole_D": 0.05, "symmetry_number": 6}, "PH3": {"spin": "singlet", "reacting_bonds": ["H–P 1.42 Å, order 0.98"], "dipole_D": 0.72, "symmetry_number": 3}, "Ta(CH3)3(PH2)Cl": {"spin": "singlet", "reacting_bonds": ["Ta–P 2.52 Å, order 1.06"], "charges_e": ["Ta +0.65"], "dipole_D": 2.05, "symmetry_number": 1}, "HCl": {"spin": "singlet", "reacting_bonds": ["H–Cl 1.28 Å, order 0.99"], "dipole_D": 1.26, "symmetry_number": 1}}, "reaction_enthalpy_at_298_K_kJ_mol": {"ωB97M-V": 144.3, "PW6B95-D3(BJ)": 145.0, "PBE0-D3(BJ)": 138.2, "r²SCAN-D4": 147.7, "CCSD(T)": 144.4, "range": "9.5 kJ/mol, 7% of their mean size", "signs": "agree"}, "of_which_zero_point_kJ_mol": -3.8, "reaction_entropy_at_298_K_J_mol_K": 3.9, "ωB97M-V_reaction_free_energy_at_1_bar_kJ_mol": {"100 °C": 142.4, "200 °C": 141.0, "300 °C": 139.2, "400 °C": 137.3}, "paths": [{"whole_spin": "singlet", "tries": 128, "path": "The lowest found. A lower one may exist.", "stages": [{"saddle_between": "the reactants' complex and the products' complex, by descents on the potential, whose saddle is like this one", "imaginary_mode_cm-1": "412i", "enthalpy_over_the_free_reactants_at_298_K_kJ_mol": {"ωB97M-V": 139.8, "PW6B95-D3(BJ)": 134.7, "PBE0-D3(BJ)": 121.6, "r²SCAN-D4": 129.1, "CCSD(T)": 139.4, "range": "18.2 kJ/mol, 14% of their mean size", "signs": "agree"}, "of_which_zero_point_kJ_mol": -0.7, "entropy_at_298_K_J_mol_K": -159.2, "parting": ["Ta–Cl 2.87 Å, order 0.36", "H–P 1.86 Å, order 0.30"], "forming": ["Ta–P 2.52 Å, order 0.91", "H–Cl 1.44 Å, order 0.61"], "charge_on_the_first_reactants_atoms_e": -0.01, "structure_Å": "Ta 0.00 0.00 0.00; C 2.15 0.06 -0.18; H 2.85 -0.19 0.63; H 2.34 1.11 -0.50; H 2.36 -0.59 -1.04; C -1.65 -0.59 1.26; H -2.29 0.31 1.26; H -2.17 -1.37 0.67; H -1.54 -0.94 2.30; C -0.53 -0.94 -1.83; H -0.33 -2.03 -1.78; H -1.60 -0.79 -2.04; H 0.05 -0.51 -2.66; Cl -0.57 2.18 -0.52; Cl 0.76 1.15 2.52; P 0.88 -1.84 1.49; H 0.00 -2.89 1.83; H 2.02 -2.54 1.06; H 0.99 -0.27 2.48"}], "lowest_complexes_found": [{"what": "the reactants' complex", "enthalpy_over_the_free_reactants_at_298_K_kJ_mol": {"ωB97M-V": -5.1, "PW6B95-D3(BJ)": -5.2, "PBE0-D3(BJ)": -9.1, "r²SCAN-D4": 1.5, "range": "10.6 kJ/mol, of values near zero", "signs": "too near zero to tell"}, "entropy_at_298_K_J_mol_K": -158.2, "parting": ["Ta–Cl 2.38 Å, order 1.02", "H–P 1.41 Å, order 0.96"], "forming": ["Ta–P 2.60 Å, order 0.65", "H–Cl 3.41 Å, order 0.00"], "charge_on_the_first_reactants_atoms_e": -0.23}]}], "rates": {"°C": [100, 200, 300, 400], "log10_rate_constant_cm3_per_molecule_and_s": {"ωB97M-V": [-34.2, -29.8, -26.8, -24.7], "PW6B95-D3(BJ)": [-33.5, -29.2, -26.4, -24.3], "PBE0-D3(BJ)": [-31.7, -27.8, -25.2, -23.3], "r²SCAN-D4": [-32.7, -28.6, -25.9, -23.9], "CCSD(T)": [-34.2, -29.8, -26.8, -24.7], "range": [2.5, 2.0, 1.6, 1.4]}, "ωB97M-V_log10_chance_per_collision": [-24.8, -20.4, -17.5, -15.5], "ωB97M-V_limited_at_300_°C_by": "a saddle", "ωB97M-V_tunnelling_factor_at_the_highest_saddle": [0.98, 0.98, 0.97, 0.97]}, "run_times": ["search over shapes, conformers and spins, with the learned potential OrbMol-v2, 4 runs (2 to 17 atoms): 10 to 64 s each on 4 vCPUs (AMD EPYC, Intel Xeon).", "ωB97X-D3(BJ) relaxations and vibrations, and single points in four functionals, in PySCF, 2 runs (15 to 17 atoms): 556 to 1,073 s each on 8 vCPUs (AMD EPYC).", "ωB97X-D3(BJ) relaxations and vibrations, and single points in four functionals, in PySCF, 2 runs (2 to 4 atoms): 8 to 21 s each on 4 vCPUs (AMD EPYC).", "search for a reaction's path, with the learned potential OrbMol-v2, 2 runs (19 atoms): 362 to 383 s each on 16 vCPUs (Intel Xeon).", "ωB97X-D3(BJ) saddle search and vibrations, and single points in four functionals, in PySCF (19 atoms): 1,261 s on 8 vCPUs (AMD EPYC).", "ωB97X-D3(BJ) relaxation of a complex, its vibrations, and single points in four functionals, in PySCF (19 atoms): 2,540 s on 8 vCPUs (AMD EPYC).", "CCSD(T) in a triple-zeta basis, and MP2 in that and a quadruple-zeta one, in PySCF (19 atoms): 7,430 s on 32 vCPUs (AMD EPYC).", "CCSD(T) in a triple-zeta basis, and MP2 in that and a quadruple-zeta one, in PySCF, 2 runs (15 to 17 atoms): 2,307 to 3,645 s each on 16 vCPUs (AMD EPYC).", "CCSD(T) in a triple-zeta basis, and MP2 in that and a quadruple-zeta one, in PySCF, 2 runs (2 to 4 atoms): 4 to 7 s each on 4 vCPUs (AMD EPYC)."]}